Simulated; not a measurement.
{"material": "P4₂/mnm MgF₂(100) on Cmcm La₃TaO₇(001)", "family": "junctions of semiconductors and insulators", "design": {"substrate": "La3TaO7", "film": "MgF2", "fit": 1}, "method": "One abrupt interface between two stoichiometric slabs in vacuum, at 0 K, with the film strained to the substrate. Indices are on the axes of each space group's standard setting. Each crystal was relaxed beforehand in r²SCAN+rVV10 in VASP. The learned potential PET-MAD ranked its faces and endings, and with D3 chose the arrangement, and but for magnetic metals and some other magnets set the film's thinning and inner displacements and each slab's far face, which DFT holds as they are. r²SCAN+rVV10 in our DFT code (PAW, 480 eV, dipole correction) relaxed up to 6 Å on each side of the interface, and the same atoms of each slab alone, for up to three pairs of endings. The values are those of the pair with the highest work of separation less the cost of its two cuts, which is the potential's less what the bare slabs gain in DFT. Band edges are those of the unstrained bulk crystals in HSE06, plus any spin–orbit shift from r²SCAN in VASP, lined up by the atoms' potentials in each slab's middle, and followed to the interface along any field there.", "check_against_measurements": {"summary": "The valence offsets were compared with published measurements on 103 pairs, whatever face was measured, and the conduction offsets on 40, many of them derived from measured gaps. They were 0.91 and 0.93 eV off (root mean square). Half of the valence offsets were within 0.38 eV, but 19 missed by over 1 eV, and the worst by 3.9 eV. Sorted afterwards, those with a face that is said to be made neutral by a partly filled plane, or with a warning of a field, did no better than predicting no change, and those with a gap of over 6 eV were about 1.2 eV off. The work and the dipole are unchecked. About a fifth of the library was added after this comparison: most of its magnets, ordered alloys and semimetals, every crystal of over 24 atoms, and those with Pr, Nd or a noble gas.", "properties": {"valence offset": {"bar": "missed, with a mean error in a change of 0.92 eV, against a bar of 0.35 and 1.76 for predicting no change", "least_change_taken_as_resolved": "0.95 eV"}, "conduction offset": {"bar": "missed, with a mean error in a change of 0.70 eV, against a bar of 0.35 and 1.42 for predicting no change", "least_change_taken_as_resolved": "0.95 eV"}}}, "warnings": ["Nothing tests how far the two crystals would react in time, or whether this interface could be grown. Other faces, endings or oxygen contents can give very different values."], "caution": "Some of these results are doubtful; see the notes after them.", "substrate": {"formula": "La3TaO7", "space_group": "Cmcm", "lattice_lengths_A": [11.17, 7.529, 7.749], "face": "(001)", "cells_in_the_ending": 1, "outer_planes_before_relaxing": "LaTaO₂, O₂ at 0.5 Å, La₂O₃ at 2.2 Å", "on_the_relaxed_bare_face": "each element's outermost atom lies at a depth of 0.0 Å for O, 0.5 Å for La and 0.9 Å for Ta", "hse06_gap_eV": 4.93, "r2scan_rvv10_gap_without_spin_orbit_coupling_eV": 3.94, "spin_orbit_coupling_included": true, "bare_ionisation_energy_eV": 5.85, "bare_electron_affinity_eV": 0.93}, "film": {"formula": "MgF2", "space_group": "P4_2/mnm", "lattice_lengths_A": [4.586, 4.586, 3.027], "face": "(100)", "cells_in_the_ending": 1, "outer_planes_before_relaxing": "F, Mg at 0.9 Å, F at 1.8 Å, F at 2.3 Å", "on_the_relaxed_bare_face": "each element's outermost atom lies at a depth of 0.0 Å for F and 0.9 Å for Mg", "note": "The lattice lengths are the unstrained crystal's, and the bare levels the strained film's.", "hse06_gap_eV": 9.63, "r2scan_rvv10_gap_without_spin_orbit_coupling_eV": 8.14, "spin_orbit_coupling_included": false, "bare_ionisation_energy_eV": 11.33, "bare_electron_affinity_eV": 1.7}, "fit": "6 cells of MgF₂(100) on 2 of La₃TaO₇(001), with [01-2] along [010], in 84.1 Å² and 254 atoms; the film is strained by +4.0% and −2.9% in the plane and +0.0% along its normal", "values": {"valence_offset_eV": -3.38, "conduction_offset_eV": 1.32, "work_of_separation_J_per_m2": 0.8, "shortest_distance_across_A": 2.01, "interface_dipole_eV": 2.09, "alignment": "straddling (type I), with the lower conduction edge in La₃TaO₇ and the higher valence edge in La₃TaO₇"}, "standard_errors": {}, "definitions": {"valence_offset_eV": "The film's valence edge less the substrate's.", "conduction_offset_eV": "The film's conduction edge less the substrate's.", "work_of_separation_J_per_m2": "The energy to part the interface into two relaxed slabs, with the film still strained.", "shortest_distance_across_A": "The shortest distance between an atom of the substrate and one of the film.", "interface_dipole_eV": "How far joining raises the film's levels against the substrate's, from where a common vacuum level puts them."}, "search": ["the learned potential PET-MAD, with D3's dispersion, relaxed 32 placings of 2 pairs of endings, and has a work of separation of 0.83 J/m² for this one", "La₃TaO₇ ends, before relaxing and in one cell of its face, in LaTaO₂, O₂ at 0.5 Å, La₂O₃ at 2.2 Å", "MgF₂ ends, before relaxing and in one cell of its face, in F, Mg at 0.9 Å, F at 1.8 Å, F at 2.3 Å"], "other_endings": ["in the same DFT with La₃TaO₇ ending in La₂O₃, LaTaO₂ at 1.8 Å, O₂ at 2.2 Å, which ranks 0.28 J/m² behind: valence offset −4.17 eV, conduction offset +0.53 eV, dipole +2.07 eV and work of separation 0.55 J/m², with a bare ionisation energy of 5.09 eV for La₃TaO₇ and Mg–O nearest across (its joined cell's furthest atom, of O, moved 1.25 Å; less sure, for a rearranged joined cell)"], "bonding": "shortest distance across 2.01 Å (Mg–O, the film's atom first); contacts within 1.17 times their covalent radii and 0.7 Å of both atoms' shortest: Mg–O 4.8 per nm² at 2.01–2.15 Å, F–Ta 1.2 per nm² at 2.12 Å, F–La 3.6 per nm² at 2.37–2.72 Å", "structure": {"cell_A": [[-4.208, 6.243, 0.0], [-9.263, -6.243, 0.0], [0.0, 0.0, 50.4]], "symbols": "La La O O O O O La Ta O O La La O O O O O La Ta O O La La O O O O O La Ta O O La La O O O O O La Ta O O La La O O O O O La Ta O O La La O O O O O La Ta O O La La O O O O O La Ta O O La La O O O O O La Ta O O La La O O O O O La Ta O O La La O O O O O La Ta O O F Mg F F Mg F F Mg F F Mg F F Mg F F Mg F F Mg F F Mg F F Mg F F Mg F F Mg F F Mg F F Mg F F Mg F F Mg F F Mg F F Mg F F Mg F F Mg F F Mg F F Mg F F Mg F F Mg F F Mg F F Mg F F Mg F F Mg F F Mg F F Mg F F Mg F F Mg F F Mg F F Mg F F Mg F F Mg F F Mg F F Mg F F Mg F F Mg F F Mg F F Mg F F Mg F F Mg F F Mg F F Mg F F Mg F F Mg F F Mg F", "substrate_atoms": 110, "positions_from_the_learned_potential_A": [[-8.6, -3.04, 6.75], [-3.22, 0.59, 6.75], [-1.79, 2.66, 6.67], [-5.43, 1.07, 6.7], [-8.21, -0.8, 6.71], [-4.06, 3.55, 8.24], [-11.03, -1.14, 8.23], [-6.63, -0.16, 8.44], [-2.13, 3.15, 8.5], [-9.45, -3.38, 8.87], [-2.59, 1.25, 8.87], [-5.03, 2.92, 10.49], [-10.09, -0.49, 10.49], [-2.4, 3.56, 10.48], [-7.81, -0.98, 10.44], [-5.42, 0.62, 10.45], [-9.43, -3.5, 12.12], [-2.48, 1.19, 12.12], [-6.74, 0.0, 12.39], [-2.1, 3.12, 12.39], [-4.04, 3.5, 12.66], [-10.99, -1.19, 12.66], [-8.42, -2.96, 14.33], [-3.36, 0.46, 14.33], [-11.09, -3.53, 14.33], [-5.64, 0.97, 14.33], [-8.05, -0.65, 14.33], [-4.04, 3.5, 16.0], [-10.99, -1.19, 16.0], [-6.74, 0.0, 16.27], [-2.1, 3.12, 16.27], [-9.43, -3.5, 16.53], [-2.48, 1.19, 16.53], [-5.05, 2.96, 18.2], [-10.11, -0.46, 18.2], [-11.64, -2.72, 18.2], [-7.83, -0.97, 18.2], [-5.43, 0.65, 18.2], [-9.46, -3.49, 19.91], [-2.62, 1.26, 19.73], [-6.74, -0.01, 20.14], [-11.32, -3.14, 20.15], [-4.12, 3.64, 20.32], [-11.06, -1.17, 20.4], [-7.79, -2.98, 22.59], [-3.36, 0.46, 21.87], [-2.18, 2.53, 22.01], [-5.56, 1.14, 21.98], [-7.68, -0.6, 22.26], [-4.05, 3.84, 23.3], [-11.54, -1.14, 24.77], [-6.17, 0.2, 24.03], [-11.52, -2.81, 23.82], [-9.86, -2.14, 23.11], [-1.99, 1.79, 24.69], [-6.08, 3.21, 6.75], [-9.95, 0.59, 6.75], [-8.53, 2.66, 6.67], [-7.96, -5.18, 6.7], [-1.47, -0.8, 6.71], [-6.59, -2.69, 8.24], [-4.29, -1.14, 8.23], [-13.36, -0.16, 8.44], [-4.65, -3.09, 8.5], [-6.92, 2.86, 8.87], [-9.32, 1.25, 8.87], [-7.55, -3.32, 10.49], [-3.35, -0.49, 10.49], [-4.93, -2.68, 10.48], [-5.28, 5.26, 10.44], [-12.16, 0.62, 10.45], [-6.9, 2.74, 12.12], [-9.21, 1.19, 12.12], [0.0, 0.0, 12.39], [-4.63, -3.12, 12.39], [-6.57, -2.74, 12.66], [-4.26, -1.19, 12.66], [-5.9, 3.29, 14.33], [-10.1, 0.46, 14.33], [-8.57, 2.72, 14.33], [-8.17, -5.27, 14.33], [-1.31, -0.65, 14.33], [-6.57, -2.74, 16.0], [-4.26, -1.19, 16.0], [0.0, 0.0, 16.27], [-4.63, -3.12, 16.27], [-6.9, 2.74, 16.53], [-9.21, 1.19, 16.53], [-7.57, -3.29, 18.2], [-3.37, -0.46, 18.2], [-4.9, -2.72, 18.2], [-5.3, 5.27, 18.2], [-12.16, 0.65, 18.2], [-6.94, 2.7, 19.83], [-9.21, 1.12, 19.98], [-13.34, -0.06, 20.15], [-8.86, 3.06, 20.16], [-6.56, -2.72, 20.42], [-4.25, -1.21, 20.37], [-5.93, 3.4, 21.94], [-9.96, 0.1, 22.26], [-8.53, 2.78, 22.09], [-8.1, -5.36, 22.22], [-1.33, -0.54, 21.98], [-6.4, -1.98, 24.57], [-4.09, -1.26, 23.48], [-0.09, -0.02, 23.89], [-4.69, -3.0, 24.02], [-7.26, 2.32, 24.52], [-10.19, 1.86, 23.82], [-5.97, 1.76, 43.73], [-5.43, 0.17, 42.78], [-4.3, 1.71, 41.94], [-6.67, 0.15, 41.29], [-7.54, 1.73, 40.43], [-4.04, 0.19, 39.56], [-6.21, 1.75, 39.0], [-5.37, 0.17, 38.12], [-4.41, 1.72, 37.23], [-6.73, 0.15, 36.72], [-7.54, 1.73, 35.83], [-4.01, 0.18, 34.94], [-6.19, 1.75, 34.43], [-5.37, 0.17, 33.54], [-4.41, 1.72, 32.64], [-6.73, 0.15, 32.14], [-7.54, 1.73, 31.24], [-4.07, 0.2, 30.37], [-6.26, 1.79, 29.74], [-5.41, 0.22, 28.93], [-4.3, 1.71, 28.07], [-6.52, 0.27, 27.27], [-7.58, 1.78, 26.56], [-4.1, 0.19, 25.8], [-10.6, -1.36, 43.73], [-10.07, -2.95, 42.78], [-8.93, -1.41, 41.94], [-11.3, -2.97, 41.29], [-12.17, -1.39, 40.43], [-8.67, -2.93, 39.56], [-10.84, -1.37, 39.0], [-10.0, -2.95, 38.12], [-9.04, -1.41, 37.23], [-11.36, -2.97, 36.72], [-12.18, -1.39, 35.83], [-8.64, -2.94, 34.94], [-10.82, -1.37, 34.43], [-10.0, -2.95, 33.54], [-9.04, -1.41, 32.64], [-11.36, -2.97, 32.14], [-12.18, -1.39, 31.24], [-8.66, -2.92, 30.37], [-10.83, -1.35, 29.76], [-10.0, -2.94, 28.96], [-8.94, -1.47, 27.9], [-11.18, -3.0, 27.4], [-12.14, -1.41, 26.68], [-8.52, -3.36, 25.51], [-6.11, -1.36, 43.73], [-5.58, -2.95, 42.78], [-4.44, -1.41, 41.94], [-6.81, -2.97, 41.29], [-7.68, -1.39, 40.43], [-8.39, 3.31, 39.56], [-6.35, -1.37, 39.0], [-5.51, -2.95, 38.12], [-4.55, -1.41, 37.23], [-6.87, -2.97, 36.72], [-7.69, -1.39, 35.83], [-8.36, 3.31, 34.94], [-6.33, -1.37, 34.43], [-5.51, -2.95, 33.54], [-4.55, -1.41, 32.64], [-6.87, -2.97, 32.14], [-7.69, -1.39, 31.24], [-8.42, 3.29, 30.38], [-6.42, -1.36, 29.76], [-5.54, -2.97, 28.97], [-4.52, -1.39, 28.24], [-6.8, -3.04, 27.42], [-7.72, -1.7, 26.28], [-4.47, -2.73, 26.09], [-1.48, 1.76, 43.73], [-0.94, 0.17, 42.78], [-9.07, -4.53, 41.94], [-2.18, 0.15, 41.29], [-3.05, 1.73, 40.43], [-13.02, 0.19, 39.56], [-1.72, 1.75, 39.0], [-0.88, 0.17, 38.12], [-9.18, -4.53, 37.23], [-2.24, 0.15, 36.72], [-3.05, 1.73, 35.83], [-12.99, 0.18, 34.94], [-1.7, 1.75, 34.43], [-0.88, 0.17, 33.54], [-9.18, -4.53, 32.64], [-2.24, 0.15, 32.14], [-3.05, 1.73, 31.24], [-13.03, 0.18, 30.4], [-1.75, 1.75, 29.79], [-0.88, 0.16, 28.97], [-9.08, -4.52, 28.26], [-2.13, 0.14, 27.42], [-3.02, 1.72, 26.51], [-9.03, -6.01, 26.21], [-10.46, 1.76, 43.73], [-9.92, 0.17, 42.78], [-8.79, 1.71, 41.94], [-11.16, 0.15, 41.29], [-7.83, -4.51, 40.43], [-8.53, 0.19, 39.56], [-10.7, 1.75, 39.0], [-9.86, 0.17, 38.12], [-8.9, 1.72, 37.23], [-11.22, 0.15, 36.72], [-7.83, -4.51, 35.83], [-8.5, 0.18, 34.94], [-10.68, 1.75, 34.43], [-9.86, 0.17, 33.54], [-8.9, 1.72, 32.64], [-11.22, 0.15, 32.14], [-7.83, -4.51, 31.24], [-8.51, 0.19, 30.34], [-10.71, 1.7, 29.76], [-9.77, 0.12, 28.88], [-8.83, 1.7, 28.03], [-11.03, 0.14, 27.39], [-7.86, -4.58, 26.83], [-8.22, 0.02, 25.51], [-5.83, 4.88, 43.73], [-5.29, 3.3, 42.78], [-4.16, 4.84, 41.94], [-6.53, 3.27, 41.29], [-3.19, -1.39, 40.43], [-3.9, 3.31, 39.56], [-6.07, 4.87, 39.0], [-5.23, 3.29, 38.12], [-4.27, 4.84, 37.23], [-6.59, 3.28, 36.72], [-3.2, -1.39, 35.83], [-3.87, 3.31, 34.94], [-6.05, 4.87, 34.43], [-5.23, 3.29, 33.54], [-4.27, 4.84, 32.64], [-6.59, 3.28, 32.14], [-3.2, -1.39, 31.24], [-3.9, 3.31, 30.37], [-6.12, 4.85, 29.75], [-5.19, 3.28, 28.89], [-4.15, 4.82, 28.17], [-6.5, 3.35, 27.35], [-3.32, -1.29, 26.81], [-3.9, 3.32, 25.87]], "relaxed_positions_A": [[-8.6, -3.04, 6.75], [-3.22, 0.59, 6.75], [-1.79, 2.66, 6.67], [-5.43, 1.07, 6.7], [-8.21, -0.8, 6.71], [-4.06, 3.55, 8.24], [-11.03, -1.14, 8.23], [-6.63, -0.16, 8.44], [-2.13, 3.15, 8.5], [-9.45, -3.38, 8.87], [-2.59, 1.25, 8.87], [-5.03, 2.92, 10.49], [-10.09, -0.49, 10.49], [-2.4, 3.56, 10.48], [-7.81, -0.98, 10.44], [-5.42, 0.62, 10.45], [-9.43, -3.5, 12.12], [-2.48, 1.19, 12.12], [-6.74, 0.0, 12.39], [-2.1, 3.12, 12.39], [-4.04, 3.5, 12.66], [-10.99, -1.19, 12.66], [-8.42, -2.96, 14.33], [-3.36, 0.46, 14.33], [-11.09, -3.53, 14.33], [-5.64, 0.97, 14.33], [-8.05, -0.65, 14.33], [-4.04, 3.5, 16.0], [-10.99, -1.19, 16.0], [-6.74, 0.0, 16.27], [-2.1, 3.12, 16.27], [-9.43, -3.5, 16.53], [-2.48, 1.19, 16.53], [-5.05, 2.96, 18.2], [-10.11, -0.46, 18.2], [-11.64, -2.72, 18.2], [-7.83, -0.97, 18.2], [-5.43, 0.65, 18.2], [-9.46, -3.48, 19.94], [-2.6, 1.25, 19.75], [-6.75, 0.02, 20.13], [-11.32, -3.12, 20.15], [-4.11, 3.63, 20.34], [-11.06, -1.16, 20.41], [-7.8, -2.98, 22.54], [-3.36, 0.48, 21.88], [-2.17, 2.54, 22.02], [-5.56, 1.14, 22.01], [-7.68, -0.6, 22.26], [-4.04, 3.83, 23.32], [-11.55, -1.16, 24.8], [-6.19, 0.19, 24.02], [-11.51, -2.82, 23.82], [-9.84, -2.12, 23.12], [-2.02, 1.78, 24.71], [-6.08, 3.21, 6.75], [-9.95, 0.59, 6.75], [-8.53, 2.66, 6.67], [-7.96, -5.18, 6.7], [-1.47, -0.8, 6.71], [-6.59, -2.69, 8.24], [-4.29, -1.14, 8.23], [-13.36, -0.16, 8.44], [-4.65, -3.09, 8.5], [-6.92, 2.86, 8.87], [-9.32, 1.25, 8.87], [-7.55, -3.32, 10.49], [-3.35, -0.49, 10.49], [-4.93, -2.68, 10.48], [-5.28, 5.26, 10.44], [-12.16, 0.62, 10.45], [-6.9, 2.74, 12.12], [-9.21, 1.19, 12.12], [0.0, 0.0, 12.39], [-4.63, -3.12, 12.39], [-6.57, -2.74, 12.66], [-4.26, -1.19, 12.66], [-5.9, 3.29, 14.33], [-10.1, 0.46, 14.33], [-8.57, 2.72, 14.33], [-8.17, -5.27, 14.33], [-1.31, -0.65, 14.33], [-6.57, -2.74, 16.0], [-4.26, -1.19, 16.0], [0.0, 0.0, 16.27], [-4.63, -3.12, 16.27], [-6.9, 2.74, 16.53], [-9.21, 1.19, 16.53], [-7.57, -3.29, 18.2], [-3.37, -0.46, 18.2], [-4.9, -2.72, 18.2], [-5.3, 5.27, 18.2], [-12.16, 0.65, 18.2], [-6.94, 2.68, 19.85], [-9.2, 1.12, 19.99], [-13.36, -0.04, 20.13], [-8.86, 3.06, 20.15], [-6.56, -2.72, 20.43], [-4.22, -1.23, 20.4], [-5.95, 3.41, 21.95], [-9.94, 0.12, 22.27], [-8.57, 2.77, 22.11], [-8.12, -5.36, 22.23], [-1.33, -0.53, 22.0], [-6.41, -1.99, 24.58], [-4.08, -1.26, 23.5], [-0.08, -0.04, 23.89], [-4.7, -3.01, 24.02], [-7.28, 2.33, 24.55], [-10.21, 1.86, 23.86], [-5.98, 1.75, 43.74], [-5.45, 0.17, 42.79], [-4.31, 1.71, 41.95], [-6.68, 0.14, 41.3], [-7.56, 1.73, 40.44], [-4.05, 0.19, 39.57], [-6.22, 1.74, 39.01], [-5.38, 0.17, 38.13], [-4.43, 1.71, 37.24], [-6.74, 0.15, 36.73], [-7.56, 1.73, 35.84], [-4.03, 0.18, 34.95], [-6.2, 1.74, 34.44], [-5.38, 0.17, 33.55], [-4.43, 1.71, 32.65], [-6.74, 0.15, 32.15], [-7.56, 1.73, 31.25], [-4.09, 0.19, 30.41], [-6.26, 1.79, 29.77], [-5.42, 0.22, 28.94], [-4.3, 1.7, 28.12], [-6.53, 0.29, 27.31], [-7.6, 1.77, 26.57], [-4.15, 0.19, 25.82], [-10.62, -1.37, 43.74], [-10.08, -2.95, 42.79], [-8.94, -1.41, 41.95], [-11.32, -2.98, 41.3], [-12.19, -1.4, 40.44], [-8.69, -2.94, 39.57], [-10.85, -1.38, 39.01], [-10.02, -2.96, 38.13], [-9.06, -1.41, 37.24], [-11.37, -2.97, 36.73], [-12.19, -1.4, 35.84], [-8.66, -2.94, 34.95], [-10.83, -1.38, 34.44], [-10.02, -2.96, 33.55], [-9.06, -1.41, 32.65], [-11.37, -2.97, 32.15], [-12.19, -1.4, 31.25], [-8.68, -2.92, 30.39], [-10.83, -1.36, 29.78], [-10.0, -2.95, 28.95], [-8.95, -1.48, 27.92], [-11.2, -3.01, 27.42], [-12.17, -1.43, 26.69], [-8.55, -3.37, 25.52], [-6.12, -1.37, 43.74], [-5.59, -2.95, 42.79], [-4.45, -1.41, 41.95], [-6.83, -2.98, 41.3], [-7.7, -1.4, 40.44], [-8.4, 3.31, 39.57], [-6.36, -1.38, 39.01], [-5.53, -2.96, 38.13], [-4.57, -1.41, 37.24], [-6.88, -2.97, 36.73], [-7.7, -1.4, 35.84], [-8.38, 3.3, 34.95], [-6.34, -1.38, 34.44], [-5.53, -2.96, 33.55], [-4.57, -1.41, 32.65], [-6.88, -2.97, 32.15], [-7.7, -1.4, 31.25], [-8.44, 3.29, 30.4], [-6.43, -1.37, 29.78], [-5.56, -2.97, 28.96], [-4.52, -1.39, 28.26], [-6.83, -3.05, 27.44], [-7.73, -1.72, 26.26], [-4.5, -2.74, 26.11], [-1.49, 1.75, 43.74], [-0.96, 0.17, 42.79], [-9.08, -4.53, 41.95], [-2.19, 0.14, 41.3], [-3.07, 1.73, 40.44], [-13.03, 0.19, 39.57], [-1.73, 1.74, 39.01], [-0.89, 0.17, 38.13], [-9.2, -4.53, 37.24], [-2.25, 0.15, 36.73], [-3.07, 1.73, 35.84], [-13.01, 0.18, 34.95], [-1.71, 1.74, 34.44], [-0.89, 0.17, 33.55], [-9.2, -4.53, 32.65], [-2.25, 0.15, 32.15], [-3.07, 1.73, 31.25], [-13.05, 0.18, 30.42], [-1.75, 1.74, 29.81], [-0.89, 0.16, 28.96], [-9.08, -4.52, 28.26], [-2.17, 0.13, 27.43], [-3.05, 1.72, 26.52], [-9.06, -6.03, 26.23], [-10.47, 1.75, 43.74], [-9.94, 0.17, 42.79], [-8.8, 1.71, 41.95], [-11.17, 0.14, 41.3], [-7.84, -4.52, 40.44], [-8.54, 0.19, 39.57], [-10.71, 1.74, 39.01], [-9.87, 0.17, 38.13], [-8.92, 1.71, 37.24], [-11.23, 0.15, 36.73], [-7.84, -4.52, 35.84], [-8.52, 0.18, 34.95], [-10.69, 1.74, 34.44], [-9.87, 0.17, 33.55], [-8.92, 1.71, 32.65], [-11.23, 0.15, 32.15], [-7.84, -4.52, 31.25], [-8.52, 0.18, 30.36], [-10.71, 1.7, 29.78], [-9.78, 0.12, 28.88], [-8.85, 1.69, 28.05], [-11.06, 0.12, 27.42], [-7.87, -4.6, 26.81], [-8.24, 0.01, 25.55], [-5.84, 4.88, 43.74], [-5.31, 3.29, 42.79], [-4.17, 4.83, 41.95], [-6.54, 3.27, 41.3], [-3.21, -1.4, 40.44], [-3.91, 3.31, 39.57], [-6.08, 4.87, 39.01], [-5.24, 3.29, 38.13], [-4.28, 4.83, 37.24], [-6.6, 3.27, 36.73], [-3.21, -1.4, 35.84], [-3.88, 3.3, 34.95], [-6.06, 4.86, 34.44], [-5.24, 3.29, 33.55], [-4.28, 4.83, 32.65], [-6.6, 3.27, 32.15], [-3.21, -1.4, 31.25], [-3.93, 3.31, 30.4], [-6.12, 4.85, 29.77], [-5.2, 3.28, 28.89], [-4.15, 4.82, 28.21], [-6.53, 3.35, 27.37], [-3.35, -1.3, 26.8], [-3.97, 3.32, 25.93]], "largest_force_eV_per_A": 0.052}, "notes_on_the_results": {"warnings": ["The joined cell has rearranged, moving an atom of O in La₃TaO₇ by 1.8 Å, and another search could end elsewhere.", "Alone, the slab of La₃TaO₇ has rearranged, moving an atom of O by 2.5 Å. Its bare levels are that slab's, and the work is measured against it."]}, "run_times": ["structure search with the learned potential PET-MAD and D3 (254 atoms): 1,167 s on 16 vCPUs (AMD EPYC).", "r²SCAN+rVV10 potentials and edges of a bulk crystal in our DFT code, 2 runs (6 to 22 atoms): 3 to 7 s each on 16 vCPUs (AMD EPYC).", "HSE06 band edges of a bulk crystal in our DFT code (22 atoms): 7 s on 60 vCPUs (AMD EPYC).", "HSE06 band edges of a bulk crystal in our DFT code (6 atoms): 5 s on 16 vCPUs (Intel Xeon).", "r²SCAN+rVV10 relaxation of a slab in our DFT code, 6 runs (110 to 254 atoms): 70 to 3,628 s each on 16 vCPUs (AMD EPYC, Intel Xeon).", "r²SCAN+rVV10 single point of a slab in our DFT code, 5 runs (110 to 254 atoms): 40 to 909 s each on 16 vCPUs (AMD EPYC, Intel Xeon)."]}